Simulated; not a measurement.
{"formula": "Bi4Ru2O11", "space_group": "P-1", "property": "surface energy and band edges", "of": {"face": "(1 0 0)", "termination": "O, with Bi at 0.09 Å and O at 0.78 Å beneath it as cut"}, "method": {"name": "r²SCAN on a slab", "program": "dft"}, "notes": ["The cut isn't flat, but goes round some atoms.", "The cut breaks 19.3 Bi–O (2.23 to 2.58 Å) bonds per nm², for the two new faces together.", "The slab is bare and stoichiometric. A learned potential (PET-OMat) chose its cut and starting positions, from which r²SCAN relaxed it.", "The values leave out spin–orbit coupling.", "The remaining notes are on the crystal's structure and ground state.", "The magnetic orders were compared without spin–orbit coupling, which is strong on Ru, and can change which is lowest.", "r²SCAN can choose the wrong magnetic order, or give one to a crystal that really has none."], "caution": "Some of these results are doubtful; see the notes after them.", "structure": {"cell": {"a": 6.494, "b": 7.497, "c": 9.854, "alpha": 79.18, "beta": 88.64, "gamma": 89.96}, "sites": [["Bi", "2i", 0.0232, 0.0493, 0.3218], ["Bi", "2i", 0.1026, 0.5476, 0.3318], ["Bi", "2i", 0.2558, 0.3739, 0.0183], ["Bi", "2i", 0.253, 0.8753, 0.0216], ["Ru", "2i", 0.431, 0.2041, 0.6857], ["Ru", "2i", 0.4347, 0.7032, 0.6885], ["O", "2i", 0.0371, 0.0882, 0.1052], ["O", "2i", 0.0831, 0.6142, 0.1139], ["O", "2i", 0.1404, 0.2465, 0.6502], ["O", "2i", 0.1391, 0.668, 0.6744], ["O", "2i", 0.2725, 0.2744, 0.268], ["O", "2i", 0.2764, 0.8449, 0.2659], ["O", "2i", 0.3481, 0.946, 0.7167], ["O", "2i", 0.3865, 0.1825, 0.8858], ["O", "2i", 0.4093, 0.6328, 0.896], ["O", "2i", 0.5044, 0.5428, 0.3267], ["O", "2i", 0.492, 0.7866, 0.5011]], "relaxed_in": "r²SCAN", "starting_structure": "a guess, made by putting other elements into another crystal's structure, and relaxing or resizing it with learned potentials", "slab": {"atoms": 68, "thickness_A": 13.0, "surface_cell": {"a": 7.5, "b": 9.85, "gamma": 79.2}}}, "values": {"surface_energy_J_per_m2": null, "ionisation_energy_eV": null, "electron_affinity_eV": null}, "ground_state": {"method": "r²SCAN", "program": "dft", "energy_above_hull_meV_per_atom": 2, "magnetic_order": "antiferromagnetic"}, "notes_on_the_results": {"notes": ["More than 3.5 Å below the face, neighbouring atoms move 0.5 Å against each other as the slab relaxes, so it may no longer be a piece of this crystal. So its figures are unreliable, and none is given as a value.", "The remaining notes are on the crystal's structure and ground state.", "The ground state's band edges weren't searched for again with spin–orbit coupling, so its gap with that may be too wide.", "Without a U, the gap in r²SCAN of a compound with moments on an open d shell can be several times too narrow."], "on_the_method": {"known_error": "None applies, since it gives no value."}}, "run_times": {"this_property": ["The learned potential PET-OMat, first guess at the structure, which DFT may not use (68 atoms): 19 s on 4 vCPUs (AMD EPYC).", "The learned potential PET-OMat, screening and relaxations of candidate slabs, 5 runs: from 9 s (at most 96 atoms) to 11 min (at most 200 atoms, 7 faces) on 16 vCPUs, summing to 23 min.", "r²SCAN relaxation in a fixed cell, 6 runs (spin-polarised, cell with vacuum): from 2.9 min (68 atoms, 9 k-points, 9 steps) to 10 min (204 atoms, 6 k-points, 7 steps) on 16 vCPUs (AMD EPYC), summing to 41 min.", "r²SCAN relaxation in a fixed cell (204 atoms, 15 k-points, spin-polarised, cell with vacuum, 6 steps): 8.8 min on 32 vCPUs (AMD EPYC).", "r²SCAN single point, 8 runs (spin-polarised): from 78 s (68 atoms, 36 k-points) to 15 min (136 atoms, 40 k-points, cell with vacuum) on 16 vCPUs (AMD EPYC), summing to 47 min.", "r²SCAN single point (204 atoms, 40 k-points, spin-polarised, cell with vacuum): 17 min on 32 vCPUs (Intel Xeon).", "r²SCAN single point with band energies (204 atoms, 40 k-points, bands at 17 k-points, spin-polarised, cell with vacuum): 14 min on 32 vCPUs (AMD EPYC).", "r²SCAN single point with band energies, 3 runs (spin-polarised): from 48 s (68 atoms, 12 k-points, bands at 1 k-point) to 8.1 min (204 atoms, 9 k-points, bands at 14 k-points, cell with vacuum) on 16 vCPUs (AMD EPYC), summing to 9.9 min.", "HSE06 single point with band energies (68 atoms, 4 k-points, bands at 4 k-points, spin-polarised): 2.8 min on 32 vCPUs (AMD EPYC).", "Together these used 55 vCPU-hours.", "These runs were for 4 cuts of its faces together."]}}